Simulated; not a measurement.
{"material": "Fm-3m Ir(111) on Pn-3m SiC₂N₄(111)", "family": "metals on semiconductors and insulators", "design": {"substrate": "SiC2N4", "film": "Ir", "fit": 1}, "method": "One abrupt interface between two stoichiometric slabs in vacuum, at 0 K, with the film strained to the substrate. Indices are on the axes of each space group's standard setting. Each crystal was relaxed beforehand in r²SCAN+rVV10 in VASP. The learned potential PET-MAD ranked its faces and endings, and with D3 chose the arrangement, and but for magnetic metals and some other magnets set the film's thinning and inner displacements and each slab's far face, which DFT holds as they are. r²SCAN+rVV10 in our DFT code (PAW, 480 eV, dipole correction) relaxed up to 6 Å on each side of the interface, and the same atoms of each slab alone, for up to three pairs of endings. The values are those of the pair with the highest work of separation less the cost of its two cuts, which is the potential's less what the bare slabs gain in DFT. That pair's bare substrate is then looked up in a table, made once beforehand, of the slabs that this library's calculations relaxed for the same cut of that face. The lowest in the same cell and on the same k-mesh is taken, unless one on another mesh, or in a smaller cell that tiles this one, is clearly lower. Any with more paired anions is passed over. The table's slab is run as it stands, in this cell and on this k-mesh, and here it's 0.32 J/m² lower than the search's own. So the work of separation, the substrate's bare levels and the dipole are that slab's. The bare film is the search's own, and may not be its lowest. The field that carries the joined cell's band edges to the interface is still fitted with the search's own slab. Band edges are those of the unstrained bulk crystals in HSE06, plus any spin–orbit shift, lined up by the atoms' potentials in each slab's middle, and followed to the interface along any field there.", "check_against_measurements": {"summary": "The barriers were compared with published measurements on 249 pairs, whatever face was measured and with a pair's two barriers related by its measured gap, and were 0.45 eV off for electrons and 0.53 for holes (root mean square), with the largest misses on wide gaps. Their differences between two substrates under one metal beat predicting none, though for electrons only narrowly without the gaps of over 5 eV, but those between two metals on one substrate didn't: they were 0.44 eV off against 0.38, though 70% of those measured at 0.2 eV or more had the right sign. The works were compared with those of 62 pairs, mostly from liquid drops on ceramics or glass and then raised by 28% (the median by which the solid metals' calculated surface energies exceed their liquids' measured surface tensions), and were 0.76 J/m² too high on average, most of all on nitrides, SiC and diamond, and their differences were worse than predicting none (1.04 against 0.54 J/m²). The dipole is unchecked. Where two metals' barriers were calculated to differ by 0.65 eV or more, the measured difference was typically a third of that, so a ranking of metals is the calculation's, and may not hold in real contacts. The 25 electron barriers that were calculated at 0.6 eV or less, with 1.5 eV or more for holes, were 0.5 eV too low on average. About a fifth of the library was added after this comparison: most of its magnets, ordered alloys and semimetals, every crystal of over 24 atoms, and those with Pr, Nd or a noble gas. Eleven electron barriers with those metals, seven of them Cr's, were then 0.77 eV off, or 0.43 without Cr on BN, which was 2.2 eV too low. Three more were stopped unfinished.", "properties": {"electron barrier": {"bar": "missed, with an error in a change of substrate of 0.63 eV, against a bar of 0.40 and 1.31 for predicting no change", "least_change_taken_as_resolved": "0.65 eV"}, "hole barrier": {"bar": "missed, with an error in a change of substrate of 0.80 eV, against a bar of 0.40 and 1.71 for predicting no change", "least_change_taken_as_resolved": "0.8 eV"}}, "failed": {"a barrier's change between two metals on one substrate": "an error of 0.44 eV, against a bar of 0.40 and 0.38 for predicting no change", "work of separation": "an error in a change of 1.04 J/m², against a bar of 0.45 and 0.54 for predicting no change"}}, "known_limit": "Against measurements of liquid metals on crystals with a gap, this method's works of separation did worse than predicting no change. They are those of ideal, clean faces, and can be many times the measured ones, above all on diamond, SiC and nitrides.", "warnings": ["Nothing tests how far the two crystals would react in time, or whether this interface could be grown. Other faces, endings or oxygen contents can give very different values."], "caution": "Some of these results are doubtful; see the notes after them.", "substrate": {"formula": "SiC2N4", "space_group": "Pn-3m", "lattice_lengths_A": [6.639, 6.639, 6.639], "face": "(111)", "cells_in_the_ending": 1, "outer_planes_before_relaxing": "SiN, N₃ at 0.8 Å, C₄ at 1.2 Å, N₃ at 1.6 Å", "on_the_relaxed_bare_face": "each element's outermost atom lies at a depth of 0.0 Å for N, 0.7 Å for C and 0.9 Å for Si", "hse06_gap_eV": 5.56, "r2scan_rvv10_gap_without_spin_orbit_coupling_eV": 4.79, "spin_orbit_coupling_included": false, "bare_ionisation_energy_eV": null, "bare_electron_affinity_eV": null}, "film": {"formula": "Ir", "space_group": "Fm-3m", "lattice_lengths_A": [3.833, 3.833, 3.833], "face": "(111)", "cells_in_the_ending": 1, "outer_planes_before_relaxing": "Ir, Ir at 2.2 Å", "note": "The lattice lengths are the unstrained crystal's, and the bare levels the strained film's.", "bare_work_function_eV": 5.63}, "fit": "12 cells of Ir(111) on 1 of SiC₂N₄(111), with [11-2] along [10-1], in 76.4 Å² and 142 atoms; the film is strained by +0.0% and +0.0% in the plane and +0.1% along its normal", "values": {"electron_barrier_eV": 2.96, "hole_barrier_eV": 2.6, "work_of_separation_J_per_m2": 0.97, "shortest_distance_across_A": 2.16, "interface_dipole_eV": null}, "standard_errors": {}, "definitions": {"electron_barrier_eV": "The substrate's conduction edge less the Fermi level.", "hole_barrier_eV": "The Fermi level less the substrate's valence edge.", "work_of_separation_J_per_m2": "The energy to part the interface into two relaxed slabs, with the film still strained.", "shortest_distance_across_A": "The shortest distance between an atom of the substrate and one of the film.", "interface_dipole_eV": "How far joining raises the film's levels against the substrate's, from where a common vacuum level puts them."}, "search": ["the learned potential PET-MAD, with D3's dispersion, relaxed 32 placings, and has a work of separation of 1.32 J/m² for this one, against its own bare slabs", "SiC₂N₄ ends, before relaxing and in one cell of its face, in SiN, N₃ at 0.8 Å, C₄ at 1.2 Å, N₃ at 1.6 Å"], "other_endings": [], "bonding": "shortest distance across 2.16 Å (Ir–N, the film's atom first); contacts within 1.17 times their covalent radii and 0.7 Å of both atoms' shortest: Ir–N 5.2 per nm² at 2.16–2.22 Å, Ir–Si 1.3 per nm² at 2.30 Å", "structure": {"cell_A": [[9.39, 0.0, 0.0], [-4.695, 8.132, 0.0], [0.0, 0.0, 43.2]], "symbols": "N Si N N N C C C C N N N Si N N Si N N N C C C C N N N Si N N Si N N N C C C C N N N Si N N Si N N N C C C C N N N Si N N Si N N N C C C C N N N Si N Ir Ir Ir Ir Ir Ir Ir Ir Ir Ir Ir Ir Ir Ir Ir Ir Ir Ir Ir Ir Ir Ir Ir Ir Ir Ir Ir Ir Ir Ir Ir Ir Ir Ir Ir Ir Ir Ir Ir Ir Ir Ir Ir Ir Ir Ir Ir Ir Ir Ir Ir Ir Ir Ir Ir Ir Ir Ir Ir Ir Ir Ir Ir Ir Ir Ir Ir Ir Ir Ir Ir Ir", "substrate_atoms": 70, "positions_from_the_learned_potential_A": [[8.79, 0.7, 6.55], [-0.21, 5.19, 8.03], [1.42, 5.08, 8.0], [-1.15, 3.87, 7.79], [-0.93, 6.67, 8.03], [9.08, 0.36, 7.65], [2.34, 4.25, 8.05], [7.08, 3.46, 7.85], [-0.66, 7.87, 8.13], [3.28, 3.53, 8.07], [6.0, 3.0, 7.87], [4.19, 0.91, 8.18], [4.55, 2.52, 8.62], [-4.59, 8.11, 8.79], [4.72, 2.71, 10.24], [-4.69, 8.13, 10.42], [-3.33, 7.35, 11.06], [3.33, 7.35, 11.05], [-0.0, 1.57, 11.06], [4.69, 2.71, 11.44], [-2.35, 6.78, 11.44], [2.35, 6.78, 11.44], [-0.0, 2.71, 11.44], [-1.37, 6.21, 11.84], [1.37, 6.21, 11.84], [-0.0, 3.84, 11.84], [0.0, 5.42, 12.39], [4.69, 2.71, 12.64], [0.0, 5.42, 14.07], [4.69, 2.71, 14.31], [6.06, 1.92, 14.87], [3.33, 1.92, 14.87], [4.69, 4.29, 14.87], [0.0, 5.42, 15.27], [7.04, 1.36, 15.27], [2.35, 1.36, 15.27], [4.69, 5.42, 15.27], [8.02, 0.79, 15.67], [1.37, 0.79, 15.67], [4.69, 6.55, 15.67], [0.0, 0.0, 16.23], [0.0, 5.42, 16.47], [0.0, 0.0, 17.9], [-0.0, 5.42, 18.14], [1.37, 4.63, 18.7], [-1.37, 4.63, 18.7], [0.0, 7.0, 18.7], [0.0, 0.0, 19.1], [2.35, 4.07, 19.1], [-2.35, 4.07, 19.1], [4.69, -0.0, 19.1], [3.31, 3.51, 19.58], [6.06, 3.52, 19.53], [4.68, 1.13, 19.53], [4.7, 2.71, 20.04], [9.37, 0.01, 20.31], [4.76, 2.65, 21.77], [-0.03, 0.12, 21.96], [-3.26, 7.67, 22.59], [3.37, 7.41, 22.59], [-0.16, 1.77, 22.37], [4.93, 2.54, 22.94], [-2.29, 6.96, 22.45], [2.38, 6.7, 22.57], [-0.21, 2.86, 22.85], [-1.28, 6.3, 22.34], [1.43, 5.95, 22.58], [-0.29, 3.95, 23.44], [-0.06, 5.71, 23.41], [5.08, 2.45, 24.17], [5.12, 2.42, 36.65], [5.91, 1.06, 34.48], [6.69, 2.42, 32.28], [5.12, 2.42, 30.04], [5.9, 1.06, 27.85], [6.7, 2.4, 25.64], [2.77, 6.48, 36.65], [3.56, 5.13, 34.48], [4.34, 6.49, 32.28], [2.77, 6.5, 30.07], [3.57, 5.11, 27.83], [4.36, 6.48, 25.7], [2.77, 3.77, 36.65], [3.56, 2.42, 34.48], [4.34, 3.78, 32.28], [2.78, 3.78, 30.04], [3.56, 2.41, 27.86], [4.33, 3.8, 25.66], [2.77, 1.06, 36.65], [-1.14, 7.84, 34.48], [4.34, 1.07, 32.28], [2.77, 1.07, 30.06], [-1.13, 7.85, 27.8], [4.33, 1.04, 25.64], [0.43, 7.84, 36.65], [1.21, 6.49, 34.48], [1.99, 7.84, 32.28], [0.41, 7.84, 30.03], [1.2, 6.49, 27.86], [2.03, 7.83, 25.7], [0.43, 5.13, 36.65], [1.21, 3.78, 34.48], [1.99, 5.13, 32.28], [0.42, 5.13, 30.04], [1.19, 3.77, 27.84], [2.02, 5.12, 25.69], [0.43, 2.42, 36.65], [1.21, 1.06, 34.48], [1.99, 2.42, 32.28], [0.43, 2.43, 30.05], [1.22, 1.06, 27.88], [1.99, 2.4, 25.7], [-1.92, 6.48, 36.65], [-1.14, 5.13, 34.48], [-0.36, 6.49, 32.28], [-1.92, 6.48, 30.05], [-1.13, 5.14, 27.83], [-0.32, 6.47, 25.55], [-1.92, 3.77, 36.65], [-1.14, 2.42, 34.48], [-0.36, 3.78, 32.28], [-1.92, 3.77, 30.03], [-1.16, 2.44, 27.79], [-0.35, 3.76, 25.61], [7.47, 1.06, 36.65], [3.56, 7.84, 34.48], [-0.36, 1.07, 32.28], [7.47, 1.07, 30.04], [3.56, 7.84, 27.88], [-0.35, 1.03, 25.7], [-4.27, 7.84, 36.65], [-3.48, 6.49, 34.48], [-2.7, 7.84, 32.28], [-4.27, 7.84, 30.04], [-3.47, 6.49, 27.87], [-2.72, 7.84, 25.68], [5.12, 5.13, 36.65], [5.91, 3.78, 34.48], [-2.7, 5.13, 32.28], [5.12, 5.13, 30.03], [5.91, 3.77, 27.85], [-2.71, 5.15, 25.7]], "relaxed_positions_A": [[8.79, 0.7, 6.55], [-0.21, 5.19, 8.03], [1.42, 5.08, 8.0], [-1.15, 3.87, 7.79], [-0.93, 6.67, 8.03], [9.08, 0.36, 7.65], [2.34, 4.25, 8.05], [7.08, 3.46, 7.85], [-0.66, 7.87, 8.13], [3.28, 3.53, 8.07], [6.0, 3.0, 7.87], [4.19, 0.91, 8.18], [4.55, 2.52, 8.62], [-4.59, 8.11, 8.79], [4.72, 2.71, 10.24], [-4.69, 8.13, 10.42], [-3.33, 7.35, 11.06], [3.33, 7.35, 11.05], [-0.0, 1.57, 11.06], [4.69, 2.71, 11.44], [-2.35, 6.78, 11.44], [2.35, 6.78, 11.44], [0.0, 2.71, 11.44], [-1.37, 6.21, 11.84], [1.37, 6.21, 11.84], [0.0, 3.84, 11.84], [0.0, 5.42, 12.39], [4.69, 2.71, 12.64], [0.0, 5.42, 14.07], [4.69, 2.71, 14.31], [6.06, 1.92, 14.87], [3.33, 1.92, 14.87], [4.69, 4.29, 14.87], [0.0, 5.42, 15.27], [7.04, 1.36, 15.27], [2.35, 1.36, 15.27], [4.69, 5.42, 15.27], [8.02, 0.79, 15.67], [1.37, 0.79, 15.67], [4.69, 6.55, 15.67], [0.0, 0.0, 16.23], [0.0, 5.42, 16.47], [0.0, 0.0, 17.9], [0.0, 5.42, 18.14], [1.37, 4.63, 18.7], [-1.37, 4.63, 18.7], [0.0, 7.0, 18.7], [0.0, 0.0, 19.1], [2.35, 4.07, 19.1], [-2.35, 4.07, 19.1], [4.69, 0.0, 19.1], [3.32, 3.51, 19.55], [6.06, 3.51, 19.51], [4.69, 1.13, 19.51], [4.7, 2.71, 20.06], [9.38, 0.02, 20.3], [4.75, 2.68, 21.77], [-0.07, 0.14, 21.96], [-3.3, 7.74, 22.58], [3.32, 7.37, 22.51], [-0.29, 1.79, 22.34], [4.94, 2.55, 22.94], [-2.36, 6.99, 22.42], [2.31, 6.71, 22.48], [-0.27, 2.88, 22.83], [-1.4, 6.27, 22.28], [1.31, 6.02, 22.46], [-0.3, 3.97, 23.4], [-0.14, 5.74, 23.36], [5.11, 2.43, 24.16], [5.13, 2.4, 36.63], [5.92, 1.05, 34.47], [6.7, 2.41, 32.27], [5.13, 2.41, 30.04], [5.91, 1.05, 27.86], [6.72, 2.4, 25.63], [2.78, 6.47, 36.63], [3.57, 5.12, 34.47], [4.35, 6.47, 32.27], [2.79, 6.49, 30.06], [3.57, 5.1, 27.81], [4.36, 6.47, 25.68], [2.78, 3.76, 36.63], [3.57, 2.41, 34.47], [4.35, 3.76, 32.27], [2.79, 3.78, 30.03], [3.57, 2.4, 27.86], [4.33, 3.8, 25.64], [2.78, 1.05, 36.63], [-1.13, 7.83, 34.47], [4.35, 1.05, 32.27], [2.78, 1.06, 30.05], [-1.12, 7.84, 27.79], [4.33, 1.02, 25.63], [0.44, 7.82, 36.63], [1.22, 6.47, 34.47], [2.0, 7.83, 32.27], [0.43, 7.83, 30.03], [1.21, 6.47, 27.84], [2.02, 7.81, 25.69], [0.44, 5.11, 36.63], [1.22, 3.76, 34.47], [2.0, 5.12, 32.27], [0.44, 5.12, 30.03], [1.21, 3.76, 27.83], [2.03, 5.11, 25.69], [0.44, 2.4, 36.63], [1.22, 1.05, 34.47], [2.0, 2.41, 32.27], [0.44, 2.42, 30.04], [1.22, 1.06, 27.85], [1.99, 2.39, 25.69], [-1.91, 6.47, 36.63], [-1.13, 5.12, 34.47], [-0.35, 6.47, 32.27], [-1.91, 6.48, 30.05], [-1.12, 5.13, 27.82], [-0.31, 6.46, 25.54], [-1.91, 3.76, 36.63], [-1.13, 2.41, 34.47], [-0.35, 3.76, 32.27], [-1.91, 3.77, 30.03], [-1.15, 2.42, 27.78], [-0.34, 3.74, 25.61], [7.48, 1.05, 36.63], [3.57, 7.83, 34.47], [-0.35, 1.05, 32.27], [7.48, 1.06, 30.03], [3.57, 7.82, 27.86], [-0.34, 1.02, 25.69], [-4.26, 7.82, 36.63], [-3.47, 6.47, 34.47], [-2.69, 7.83, 32.27], [-4.25, 7.84, 30.04], [-3.46, 6.48, 27.86], [-2.72, 7.84, 25.67], [5.13, 5.11, 36.63], [5.92, 3.76, 34.47], [-2.69, 5.12, 32.27], [5.13, 5.12, 30.03], [5.92, 3.76, 27.84], [-2.71, 5.15, 25.69]], "largest_force_eV_per_A": 0.079}, "notes_on_the_results": {"warnings": ["Alone, the slab of SiC₂N₄ has states deep in its gap, as a face that isn't fully reconstructed does. Its bare levels, the dipole and the work may therefore be far from a real surface's, and so may the line-up where the crystals hardly bond.", "Alone, the slab of SiC₂N₄ has rearranged, moving an atom of N by 2.8 Å. Its bare levels are that slab's, and the work is measured against it.", "The method joins the film to the table's slab again only where under 0.5 J/m² of work is left, so this joined cell is the search's own, and may not be the lowest. A lower one would have a higher work, and could have another line-up and dipole.", "The comparison with measurements had each search's own bare slabs and joined cell, so it doesn't test a work that is found this way."], "why_null": "Values of bare_ionisation_energy_eV, bare_electron_affinity_eV and interface_dipole_eV that aren't known to be sound are left out."}, "run_times": ["structure search with the learned potential PET-MAD and D3 (142 atoms): 426 s on 16 vCPUs (Intel Xeon).", "r²SCAN+rVV10 potentials and edges of a bulk crystal in our DFT code (14 atoms): 5 s on 16 vCPUs (AMD EPYC).", "HSE06 band edges of a bulk crystal in our DFT code (14 atoms): 7 s on 16 vCPUs (AMD EPYC).", "r²SCAN+rVV10 relaxation of a slab in our DFT code, 4 runs (70 to 142 atoms): 36 to 513 s each on 16 vCPUs (AMD EPYC, Intel Xeon).", "r²SCAN+rVV10 single point of a slab in our DFT code, 3 runs (70 to 142 atoms): 42 to 305 s each on 16 vCPUs (AMD EPYC).", "r²SCAN+rVV10 single point of the table's slab in our DFT code (70 atoms): 53 s on 16 vCPUs (Intel Xeon).", "HSE06 band edges of SiC₂N₄, at listed points and over the zone, in our DFT code (14 atoms): 13 s on 16 vCPUs (AMD EPYC)."]}